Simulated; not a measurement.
{"formula": "Ti4NbNi5Sn5", "space_group": "R3m", "property": "plasma frequency and Fermi velocity", "method": {"name": "r²SCAN", "program": "The DFT code and BoltzTraP2 26.3.1", "known_error": "In our tests on 28 metals, its plasma frequencies missed the measured ones by 13% in the median and were mostly too high, most of all in the magnets Fe and FeSn, at 1.7 and 2.6 times the measured."}, "notes": ["BoltzTraP2 interpolated the bands from 111 irreducible k-points. The sums over the Fermi surface are at 300 K, without spin–orbit coupling. The plasma frequency is Drude's, unscreened. All electrons are taken to have one mean free path λ, which isn't calculated. Correlations that make electrons heavier are left out."], "structure": {"cell": {"a": 4.183, "c": 51.289}, "sites": [["Ti", "3a", 0, 0, 0], ["Ti", "3a", 0, 0, 0.1988], ["Ti", "3a", 0, 0, 0.3997], ["Ti", "3a", 0, 0, 0.7993], ["Nb", "3a", 0, 0, 0.599], ["Ni", "3a", 0, 0, 0.1494], ["Ni", "3a", 0, 0, 0.3498], ["Ni", "3a", 0, 0, 0.5491], ["Ni", "3a", 0, 0, 0.7496], ["Ni", "3a", 0, 0, 0.949], ["Sn", "3a", 0, 0, 0.0995], ["Sn", "3a", 0, 0, 0.3002], ["Sn", "3a", 0, 0, 0.4991], ["Sn", "3a", 0, 0, 0.6998], ["Sn", "3a", 0, 0, 0.8983]], "relaxed_in": "r²SCAN", "starting_structure": "a guess, made by putting other elements into another crystal's structure, and relaxing or resizing it with learned potentials"}, "values": {"plasma_frequency_eV": 1.68, "rms_fermi_velocity_1e5_m_per_s": 2.48, "resistivity_times_mean_free_path_1e-16_ohm_m2": 43.9, "lowest_plasma_frequency_eV": 1.03, "highest_plasma_frequency_eV": 1.92, "resistivity_times_mean_free_path_along_best_axis_1e-16_ohm_m2": 33.8, "resistivity_times_mean_free_path_along_worst_axis_1e-16_ohm_m2": 109}, "ground_state": {"method": "r²SCAN", "program": "dft", "energy_above_hull_meV_per_atom": 10, "magnetic_order": "none"}, "notes_on_the_results": {"notes": ["The plasma frequency is 1.92 eV in the ab plane and 1.03 along c, with a root mean square of 1.68. On their own k-mesh, these sums have 0.30 states per eV and atom at the Fermi level.", "The resistivity times λ is 33.8 × 10⁻¹⁶ Ω m² in the ab plane and 109 along c, with a harmonic mean of 43.9.", "The remaining notes are on the crystal's structure and ground state.", "The ground state's Fermi level lies about 0.4 eV above a gap of about 0.4 eV, with 1 electron between them for every 15 atoms."]}, "run_times": {"this_property": ["r²SCAN single point with band energies, 3 runs (15 atoms, 200 k-points): from 8 s (bands at 40 k-points) to 38 s (bands at 320 k-points) on 16 vCPUs, summing to 84 s.", "BoltzTraP2, band interpolation and Boltzmann transport, 2 runs (15 atoms, 4 bands): 3 s (40 irreducible k-points) and 3 s (111 irreducible k-points) on 4 vCPUs (AMD EPYC).", "Together these used 23 vCPU-minutes."]}}